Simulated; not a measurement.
{"title": "Diffusion of Os through NiSi, as an interstitial", "series": ["Guests in NiSi, between the sites", "Os in silicides, between the sites"], "method": "Plane-wave PAW DFT in our DFT code, in a neutral periodic cell of the ideal crystal, of fixed size, at 0 K, with no zero-point energy or spin–orbit coupling. The learned potential PET-MAD-S 1.6 proposed starting structures, and gives none of the values. r²SCAN relaxed them with quicker settings: a 2×2×2 k-mesh, a smearing of 0.2 eV, coarser grids, larger cores for a host's late metals, and plane waves that fade out around 390 eV. r²SCAN's energies are single points at those structures, on a 6×6×6 mesh (interpolated from a coarser one) with that cutoff at 570 eV and a search for lower electronic and magnetic states, and are extrapolated from a smearing of 0.1 eV to none. PBEsol, RPBE and optB86b-vdW gave single points on the coarse mesh, with spin only where r²SCAN has moments and with those structures stretched to each one's own lattice, and take r²SCAN's correction for the mesh.", "search": "The potential found 27 forms and tried 131 paths between them. r²SCAN then made 30 relaxations, screened the saddles that could matter by single points, and made 27 climbing-image elastic bands, from bent starts. No saddle's vibrations were calculated. The search lets the guest push out a host atom that stays near, but adds no other defect to the ideal crystal. This is diffusion through the perfect lattice, while in a real film grain boundaries are often much faster.", "definitions": "The migration barrier is the highest saddle of the lowest path found on which the guest can travel without end, over the defect's lowest form. The highest saddle over the guest's own element is the solution energy plus the barrier. The guest comes from hexagonal close-packed Os. A relaxation volume is by how much the defect would swell the crystal at a fixed shape (which the bulk modulus also assumes), and directions are on the conventional cell's three axes.", "known_errors": "Interstitials' barriers in compounds haven't been checked against measurements. In tests, a final mesh 1.6 times as dense moved 9 barriers by 0.01 eV on average (0.4% of their size, and 0.03 eV at most), and 21 vacancies' formation energies by 0.03 eV on average (1.4% of their size, and 0.13 eV at most). Cells of twice the size moved 14 barriers by 0.09 eV on average (3.0% of their size, and 0.39 eV at most), and 12 vacancies' formation energies by 0.07 eV on average (2.3% of their size, and 0.29 eV at most). VASP in our DFT code's place moved 7 barriers by 0.01 eV on average (0.3% of their size, and 0.02 eV at most), and 4 vacancies' formation energies by 0.01 eV on average (0.3% of their size, and 0.02 eV at most). The search can miss a lower path or form. Of 53 routes that a test searched again, twice as hard and with other potentials, 4 ended with a saddle or a resting form over 0.1 eV lower, and 2 with one that much higher, by up to 23% of the barrier. ", "host": {"name": "NiSi", "structure": "MnP type", "space_group": "Pnma (62)", "r²SCAN lattice constants, Å": [5.113, 3.343, 5.57], "r²SCAN bulk modulus, GPa": 182, "supercell": "96 sites, at least 11.14 Å from their images", "formation energy, eV per atom": {"r²SCAN": -0.47, "PBEsol": -0.59, "RPBE": -0.46, "optB86b-vdW": -0.49}, "r²SCAN mean Bader charges, e": {"Ni": -0.52, "Si": 0.52}, "r²SCAN chemical potentials, in eV from the pure elements'": {"Ni-rich": {"Ni": 0.0, "Si": -0.95}, "Si-rich": {"Ni": -0.95, "Si": 0.0}}}, "values": {"migration barrier, eV": {"r²SCAN": 3.31, "PBEsol": 3.16, "RPBE": 2.97, "optB86b-vdW": 3.07}, "solution energy, eV": {"r²SCAN": 1.08, "PBEsol": 1.34, "RPBE": 1.0, "optB86b-vdW": 1.17}, "highest saddle over the guest's own element, eV": {"r²SCAN": 4.4, "PBEsol": 4.5, "RPBE": 3.97, "optB86b-vdW": 4.24}, "directions": "That barrier is for travel along [0 1 0] or any equivalent.", "migration barrier within the (0 0 1) plane or any equivalent (an upper bound), eV": {"r²SCAN": 3.76, "PBEsol": 3.67, "RPBE": 3.43, "optB86b-vdW": 3.55}, "migration barrier in all three dimensions (an upper bound), eV": {"r²SCAN": 3.87, "PBEsol": 3.68, "RPBE": 3.43, "optB86b-vdW": 3.56}, "with the guest never resting on a host atom's site": {"lowest such form over the lowest of all, eV": {"r²SCAN": 2.51, "PBEsol": 2.43, "RPBE": 2.13, "optB86b-vdW": 2.26}, "migration barrier from that form, eV": {"r²SCAN": 1.73, "PBEsol": 1.73, "RPBE": 1.79, "optB86b-vdW": 1.84}}, "agreement": "r²SCAN, PBEsol, RPBE and optB86b-vdW put the migration barrier from 2.97 to 3.31 eV, a spread of 10% of r²SCAN's value."}, "rates": {"about": "Each is log₁₀ of a rate in s⁻¹, as ν exp(−E/kT) with that functional's energy. ν is 4.9 THz, the frequency in a sine-shaped well of the limiting hop's r²SCAN height, length and mass. That leaves out the entropy and the number of equivalent hops, which can add two or more decades, and an error of 0.1 eV is 0.75 decades at 400 °C.", "one interstitial's passages over the highest saddle": {"100 °C": {"r²SCAN": -32.1, "PBEsol": -30.0, "RPBE": -27.4, "optB86b-vdW": -28.8}, "400 °C": {"r²SCAN": -12.1, "PBEsol": -11.0, "RPBE": -9.5, "optB86b-vdW": -10.3}, "800 °C": {"r²SCAN": -2.9, "PBEsol": -2.2, "RPBE": -1.3, "optB86b-vdW": -1.7}}}, "the lowest form, in r²SCAN": {"form": "The guest is on a site of Ni, 0.03 Å from its centre. An atom of Ni (4.7 Å from the guest) lies off the sites, 2.12 Å from an atom of Si.", "guest's nearest atoms' distances, Å": {"Si": [2.32, 2.35, 2.36, 2.41, 2.44, 2.45], "Ni": [2.61, 2.67, 2.75, 2.76]}, "guest's Bader charge, e": -1.64, "guest's Bader volume, Å³": 19.4, "guest's moment, μB": 0.0, "relaxation volume, Å³": 19.2, "atoms around the guest (x y z from it, Å)": "Si -1.71 -0.01 -1.57; Si -0.94 1.70 1.32; Si -0.94 -1.72 1.31; Si 0.90 -0.01 2.24; Si 1.64 1.70 -0.63; Si 1.63 -1.72 -0.62; Ni 2.55 -0.01 0.56; Ni -2.58 -0.01 0.68; Ni -0.06 1.72 -2.15; Ni -0.06 -1.74 -2.15; Ni 0.02 3.35 0.01; Ni 0.02 -3.38 0.01; Si 0.87 -0.01 -3.32"}, "the highest saddle, in r²SCAN": {"on a hop in which": "an atom of Ni moves 1.67 Å", "that atom's nearest atoms' distances, Å": {"Si": [2.19, 2.26, 2.32, 2.45, 2.8], "Ni": [2.4, 2.41, 2.57], "Os": [2.52]}, "guest's nearest atoms' distances, Å": {"Si": [2.24, 2.25, 2.26, 2.29], "Ni": [2.47, 2.52, 2.56, 2.61, 2.62, 2.67]}, "guest's Bader charge, e": -2.13, "guest's Bader volume, Å³": 19.5, "guest's moment, μB": 0.0, "relaxation volume, Å³": 25.9, "atoms around the guest (x y z from it, Å)": "Si 2.23 0.08 0.00; Si -0.08 -1.77 1.40; Si -0.55 0.64 -2.09; Si 0.06 1.96 1.19; Ni -1.52 0.15 1.94; Ni 0.41 -1.47 -2.01; Ni -1.62 -1.92 -0.50; Ni 1.14 1.99 -1.25; Ni -1.60 2.01 -0.52; Ni 1.06 0.13 2.45; Si -2.93 0.07 0.13"}, "path": {"about": "Energies here are r²SCAN's with the quicker settings, over form A, which is the lowest with the final ones. These hops can be repeated without end, and each round advances the guest by 3.34 Å along [0 1 0] on average.", "forms": {"A": {"energy, eV": 0.0, "form": "The guest is on a site of Ni, 0.03 Å from its centre. An atom of Ni (4.7 Å from the guest) lies off the sites, 2.12 Å from an atom of Si."}, "B": {"energy, eV": 0.06, "form": "The guest is on a site of Ni, 0.09 Å from its centre. An atom of Ni (2.5 Å from the guest) lies off the sites, 2.11 Å from an atom of Si."}, "C": {"energy, eV": 0.01, "form": "The guest is on a site of Ni, 0.07 Å from its centre. An atom of Ni (4.1 Å from the guest) lies off the sites, 2.12 Å from an atom of Si."}, "D": {"energy, eV": 1.81, "form": "The guest is on a site of Ni, 0.16 Å from its centre. Empty or shared sites: Si (2.5 Å from the guest), Ni (4.2 Å from the guest). An atom of Si (2.3 Å from the guest) lies off the sites, 2.18 Å from an atom of Ni. An atom of Ni (2.5 Å from the guest) lies off the sites, 2.1 Å from an atom of Si. An atom of Ni (3.9 Å from the guest) lies off the sites, 2.11 Å from an atom of Si."}, "E": {"energy, eV": 0.21, "form": "The guest is on a site of Ni, 0.11 Å from its centre. An atom of Ni (2.4 Å from the guest) lies off the sites, 2.1 Å from an atom of Si."}, "F": {"energy, eV": 3.07, "form": "The guest lies off the sites, 1.74 Å from the nearest. Empty or shared sites: Si (1.7 Å from the guest), Ni (2.0 Å from the guest). An atom of Si (2.3 Å from the guest) lies off the sites, 2.22 Å from an atom of Ni. An atom of Ni (2.6 Å from the guest) lies off the sites, 2.17 Å from an atom of Si."}, "G": {"energy, eV": 2.46, "form": "The guest lies off the sites, 1.89 Å from the nearest."}}, "hops": [{"from": "B", "to": "C", "in which": "an atom of Ni moves 2.39 Å and an atom of Ni moves 2.17 Å", "top, eV": 2.48}, {"from": "C", "to": "D", "in which": "an atom of Ni moves 1.9 Å", "top, eV": 2.06}, {"from": "D", "to": "E", "in which": "an atom of Ni moves 2.03 Å", "top, eV": 2.34}, {"from": "E", "to": "F", "in which": "the guest moves 2.03 Å", "top, eV": 3.21}, {"from": "F", "to": "G", "in which": "an atom of Ni moves 1.67 Å", "top, eV": 3.27}, {"from": "G", "to": "F", "in which": "an atom of Ni moves 1.67 Å", "top, eV": 3.27}, {"from": "F", "to": "E", "in which": "the guest moves 2.03 Å", "top, eV": 3.21}, {"from": "E", "to": "D", "in which": "an atom of Ni moves 2.03 Å", "top, eV": 2.34}, {"from": "D", "to": "C", "in which": "an atom of Ni moves 1.9 Å", "top, eV": 2.06}, {"from": "C", "to": "B", "in which": "an atom of Ni moves 2.39 Å and an atom of Ni moves 2.17 Å", "top, eV": 2.48}]}, "run_times": ["r²SCAN relaxation of the perfect supercell, in our DFT code (96 atoms): 26 s on 16 vCPUs (AMD EPYC).", "r²SCAN single points at the full cutoff, on the fine mesh with a search for lower electronic states, and on the coarse mesh, in our DFT code (96 atoms): 1,347 s on 16 vCPUs (AMD EPYC).", "single points in PBEsol, RPBE, optB86b-vdW, in our DFT code (96 atoms): 174 s on 8 vCPUs (Intel Xeon).", "relaxations of a reference crystal or molecule in each functional, in our DFT code, 8 runs (1 to 8 atoms): 11 to 144 s each on 8 vCPUs (AMD EPYC).", "a search for forms and paths with the learned potential PET-MAD-S 1.6, which only proposes structures, 2 runs (97 atoms): 2,085 to 2,607 s each on 8 vCPUs (AMD EPYC).", "a stretch of the search for the lowest path, which is many r²SCAN relaxations and elastic bands, in our DFT code (97 atoms): 401 s on one H100.", "r²SCAN single points at the full cutoff, on the fine mesh with a search for lower electronic states, and on the coarse mesh, in our DFT code, 9 runs (97 atoms): 40 to 55 s each on one H100.", "single points in PBEsol, RPBE, optB86b-vdW, in our DFT code (97 atoms): 37 s on one H100."]}